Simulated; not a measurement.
{"property": "how strain changes a point defect's energies", "host": "4H-SiC", "formula": "SiC", "defect": "Si on a site of C paired with an interstitial O", "symbol": "Si_C–O_i", "method": "Plane-wave PAW DFT, in a supercell of 160 sites with one k-point away from Γ, Gaussian smearing of 0.01 eV and no symmetry, at 0 K and without vibrations, dispersion or spin–orbit coupling. Each charge starts from its own lowest site, structure and spin, which a search of many sites, rebonded shapes and random moves had found in r²SCAN and HSE06, without strain and with an older build. HSE06 relaxed the atoms to 0.005 eV/Å without strain, and to 0.01 at each strain of the series. DD-r²SCAN and r²SCAN each moved the atoms again, without strain. Each method has its own lattice and elastic constants, and its cutoff's middle is 510 eV in HSE06, 570 eV in DD-r²SCAN and 570 eV in r²SCAN. DD-r²SCAN is a dielectric-dependent global hybrid on r²SCAN, whose 15.1% of exact exchange is the inverse of r²SCAN's optical permittivity. G₀W₀ gives only the slope of the host's gap, on r²SCAN's orbitals and lattice and among 6×6×2 k-points. Each relaxed cell was searched for lower electronic states. A strained one starts from the unstrained structure and magnetic order, so another form may come lower under strain. Dipoles come from the stress less the perfect supercell's, averaged over the defect's own symmetry. Charged formation energies have Kumagai and Oba's correction, with r²SCAN's static permittivity and its slope in the strain. Their dipoles take the band edge's own slope, in place of the program's estimated offset.", "known_error": "Against measurements, and as a share of their mean size, HSE06 missed the volumes of 12 dopants in Si, Ge, GaAs and diamond by 20% on average, the pressure shifts of 16 levels in Si, Ge, GaAs and InP by 19%, and the traceless dipoles of 6 defects in Si and diamond by 26%, with every clear sign right. Most of those levels' shifts are largely the band's own. No other host was checked, and so no oxide or nitride.", "definitions": "Strain and stress are positive in tension. The conventional cell's a lies along x and its b in the plane of x and y, and tensors are listed as xx, yy, zz, yz, xz and xy. The elastic dipole is minus the formation energy's slope in the strain, with the atoms' chemical potentials fixed. The relaxation volume is that energy's slope in the pressure, where 1 Å³ is 6.24 meV/GPa. It's the crystal's change of volume at a fixed number of sites. An atom's listed neighbours are only its nearest, and may leave out bonds that are over about a tenth longer. A charged defect's values depend on where its electrons go, and have the Fermi level tied to the valence band's top unless they name the conduction band. Where a strain splits either edge, dipoles and slopes take its mean, while the series takes the highest valence state and the lowest conduction one. Under biaxial strain the crystal is a film on the named plane with a free face, and under uniaxial stress a bar along the named direction with free sides, both by linear elasticity. Slopes are for the printed orientation under each equivalent plane or direction. The series takes at each sign the one that lowers the energy most, as if the defect could turn. Each charge is oriented and turned by itself, so the difference of two charges' printed slopes needn't be a level's. The values hold only for the printed form and its copies under the host's symmetry. Any form on an unlike site or along an unlike bond (basal instead of along c, or the reverse) wasn't strained, though it can lie close in energy and have slopes of the other sign.", "notes": ["By the search it can also take the charge +4, at which it wasn't strained.", "At a biaxial strain of +1% in HSE06, the charge 0 may have changed its form, as an atom moved 0.32 Å.", "At a biaxial strain of +2% in HSE06, the charge 0 may have changed its form, as an atom moved 0.39 Å."], "host_crystal": {"space_group": "P6_3mc", "a_b_c_Å": {"HSE06": [3.073, 3.073, 10.056], "DD-r²SCAN": [3.069, 3.069, 10.048], "r²SCAN": [3.078, 3.078, 10.077]}, "volume_per_atom_Å3": {"HSE06": 10.28, "DD-r²SCAN": 10.25, "r²SCAN": 10.33}, "bulk_modulus_GPa": {"HSE06": 232, "DD-r²SCAN": 235, "r²SCAN": 227}, "elastic_constants_in_HSE06_GPa": {"C11": 528, "C12": 115, "C13": 57, "C33": 577, "C44": 171, "C66": 207}, "band_gap_eV": {"HSE06": 3.15, "DD-r²SCAN": 3.51, "r²SCAN": 2.61}, "gap_under_pressure_meV_per_GPa": {"HSE06": 2.3, "DD-r²SCAN": 3.0, "r²SCAN": 2.3, "G₀W₀": 4.4}, "dipole_to_add_per_unit_charge_for_the_conduction_band_in_HSE06_eV": [-2.6, -2.6, 6.8, 0.0, 0.0, 0.0]}, "states": [{"charge": 2, "net_spin_μB": 0, "structure_in_HSE06": {"point_group_within_0.1_Å": "1", "in_words": "One O lies between the sites, with 3 Si at 1.71 to 1.73 Å. One Si lies between the sites, with 1 O at 1.71 Å, 1 C at 2.03 Å, 2 Si at 2.11 to 2.19 Å and 1 Si at 2.34 Å. A site of C, which in the perfect crystal has 4 neighbours at a mean 1.88 Å, is empty, with 1 Si at 2.08 Å and 3 Si at 2.27 to 2.30 Å from its middle. The host's other largest moves are Si by 0.50 Å, Si by 0.43 Å, Si by 0.40 Å and C by 0.33 Å.", "nearest_atoms_Å": ["O -0.75 0.17 0.36", "Si 0.81 0.12 -0.32", "Si -0.37 1.78 0.84", "Si -1.81 -1.15 0.69", "C 1.33 2.07 -0.07", "Si 1.79 -1.39 0.78", "Si 0.03 -0.28 -2.32"]}, "elastic_dipole_eV": {"HSE06": [29.8, 15.2, 28.1, -0.1, -3.9, -15.1], "DD-r²SCAN": [30.3, 15.7, 28.9, 0.0, -4.2, -15.6], "r²SCAN": [30.3, 16.0, 28.4, 0.1, -4.1, -15.2]}, "relaxation_volume_Å3": {"HSE06": 16.8, "DD-r²SCAN": 17.1, "r²SCAN": 17.6}, "relaxation_volume_with_the_Fermi_level_at_the_conduction_band_Å3": {"HSE06": 17.5, "DD-r²SCAN": 18.0, "r²SCAN": 18.3}, "slopes_of_the_formation_energy": {"meV_per_%_of_biaxial_strain": {"(0 0 1)": {"HSE06": -394, "DD-r²SCAN": -408, "r²SCAN": -413}}, "meV_per_%_of_strain_under_uniaxial_stress": {"[1 0 0]": {"HSE06": -244, "DD-r²SCAN": -251, "r²SCAN": -250}, "[1 1 0]": {"HSE06": 46, "DD-r²SCAN": 44, "r²SCAN": 35}, "[0 1 0]": {"HSE06": -270, "DD-r²SCAN": -281, "r²SCAN": -280}}}}, {"charge": 0, "net_spin_μB": 0, "structure_in_HSE06": {"point_group_within_0.1_Å": "1", "in_words": "One O lies between the sites, with 2 Si at 1.58 to 1.61 Å. One Si has 1 O at 1.61 Å and 3 Si at 2.11 to 2.14 Å, and lies 0.45 Å from a site of C, which in the perfect crystal has 4 neighbours at a mean 1.88 Å. One Si has 1 O at 1.58 Å and 3 C at 1.84 to 1.88 Å, and lies 0.50 Å from a site of Si, which in the perfect crystal has 4 neighbours at a mean 1.89 Å. The host's other largest moves are Si by 0.39 Å, Si by 0.37 Å and Si by 0.35 Å.", "nearest_atoms_Å": ["Si -1.16 0.48 -0.71", "Si 1.14 -0.80 0.33", "O 0.02 0.32 0.38", "C 0.73 -2.37 -0.52", "C 2.41 0.25 -0.53", "C 0.91 -0.74 2.20", "Si -0.77 0.26 -2.78", "Si -2.65 -0.76 0.17", "Si -0.91 2.42 0.16"]}, "Bader_charges_and_volumes_in_HSE06": "O -1.73 e and 10.5 Å³; Si +2.14 e and 6.8 Å³; Si +2.95 e and 3.9 Å³", "elastic_dipole_eV": {"HSE06": [36.5, 33.3, 28.1, -2.6, 4.2, -6.9], "DD-r²SCAN": [37.4, 33.9, 29.2, -3.0, 3.9, -7.0], "r²SCAN": [36.7, 33.2, 28.5, -2.9, 4.0, -7.0]}, "relaxation_volume_Å3": {"HSE06": 22.5, "DD-r²SCAN": 22.8, "r²SCAN": 23.1}, "slopes_of_the_formation_energy": {"meV_per_%_of_biaxial_strain": {"(0 0 1)": {"HSE06": -642, "DD-r²SCAN": -659, "r²SCAN": -649}}, "meV_per_%_of_strain_under_uniaxial_stress": {"[1 0 0]": {"HSE06": -273, "DD-r²SCAN": -284, "r²SCAN": -280}, "[1 1 0]": {"HSE06": -173, "DD-r²SCAN": -179, "r²SCAN": -176}, "[0 1 0]": {"HSE06": -317, "DD-r²SCAN": -326, "r²SCAN": -322}}}}, {"charge": -2, "net_spin_μB": 0, "structure_in_HSE06": {"point_group_within_0.1_Å": "m", "in_words": "One O lies between the sites, with 3 Si at 1.74 to 1.84 Å. One Si has 4 Si at 2.13 to 2.16 Å and 1 O at 2.20 Å, and lies on a site of C, which in the perfect crystal has 4 neighbours at a mean 1.88 Å.", "nearest_atoms_Å": ["O 0.00 -0.88 -0.67", "Si 0.00 0.88 0.67", "Si -1.42 -1.73 -1.20", "Si 1.42 -1.73 -1.20", "Si 0.00 0.78 -1.49", "Si 0.01 2.87 1.42", "Si 1.75 -0.17 1.38", "Si -1.75 -0.18 1.37"]}, "Bader_charges_and_volumes_in_HSE06": "O -1.73 e and 8.8 Å³; Si +1.89 e and 7.4 Å³", "elastic_dipole_eV": {"HSE06": [30.4, 29.8, 45.0, -1.4, 0.0, 0.0], "DD-r²SCAN": [31.3, 31.1, 46.0, -1.3, 0.0, 0.0], "r²SCAN": [30.3, 30.0, 44.9, -1.3, 0.0, 0.0]}, "relaxation_volume_Å3": {"HSE06": 24.2, "DD-r²SCAN": 24.7, "r²SCAN": 24.8}, "relaxation_volume_with_the_Fermi_level_at_the_conduction_band_Å3": {"HSE06": 23.5, "DD-r²SCAN": 23.7, "r²SCAN": 24.1}, "slopes_of_the_formation_energy": {"meV_per_%_of_biaxial_strain": {"(0 0 1)": {"HSE06": -512, "DD-r²SCAN": -540, "r²SCAN": -524}}, "meV_per_%_of_strain_under_uniaxial_stress": {"[1 0 0]": {"HSE06": -206, "DD-r²SCAN": -217, "r²SCAN": -211}, "[1 1 0], [0 1 0]": {"HSE06": -201, "DD-r²SCAN": -215, "r²SCAN": -209}}}}], "levels": [{"transition": "(+2/0)", "notes": ["These charges' lowest forms are different centres, on unlike sites. So this level and its shifts hold only if the defect can move from one to the other."], "above_the_valence_band_eV": {"HSE06": 1.37, "DD-r²SCAN": 1.47, "r²SCAN": 0.93}, "growth_of_its_distance_from_the_valence_band_meV_per_GPa": {"HSE06": 18, "DD-r²SCAN": 18, "r²SCAN": 17}, "growth_of_its_distance_from_the_conduction_band_meV_per_GPa": {"HSE06": -15, "DD-r²SCAN": -15, "r²SCAN": -15}}, {"transition": "(0/-2)", "notes": ["These charges' lowest forms are different centres, on unlike sites. So this level and its shifts hold only if the defect can move from one to the other."], "above_the_valence_band_eV": {"HSE06": 2.79, "DD-r²SCAN": 2.92, "r²SCAN": 2.35}, "growth_of_its_distance_from_the_valence_band_meV_per_GPa": {"HSE06": 5, "DD-r²SCAN": 6, "r²SCAN": 5}, "growth_of_its_distance_from_the_conduction_band_meV_per_GPa": {"HSE06": -3, "DD-r²SCAN": -3, "r²SCAN": -3}}], "agreement_of_the_methods": "Each of the defect's volumes and slopes has 3 methods. Of the 19 that aren't close to zero, they agree on every sign, and their range is a median 4% of the largest size. They agree on the order of the charges' volumes.", "series_in_HSE06": {"hydrostatic_pressure": {"volume_change_%": [-1.5, 0.0, 1.5], "pressure_GPa": [3.6, 0.0, -3.38], "band_gap_eV": [3.153, 3.146, 3.138], "charge_+2": {"change_in_formation_energy_meV": [369, 0, -365], "the_same_at_the_conduction_band_meV": [383, 0, -381], "mean_distance_from_O_to_its_3_nearest_Si_Å": [1.716, 1.718, 1.721], "mean_distance_from_Si_to_its_1_nearest_O_Å": [1.715, 1.708, 1.703]}, "charge_0": {"change_in_formation_energy_meV": [494, 0, -484], "mean_distance_from_O_to_its_2_nearest_Si_Å": [1.597, 1.597, 1.598], "mean_distance_from_Si_to_its_1_nearest_O_Å": [1.597, 1.598, 1.598]}, "charge_-2": {"change_in_formation_energy_meV": [533, 0, -523], "mean_distance_from_O_to_its_3_nearest_Si_Å": [1.773, 1.776, 1.778], "mean_distance_from_Si_to_its_4_nearest_Si_Å": [2.145, 2.153, 2.161]}, "(+2/0)_between_different_centres_above_the_valence_band_eV": [1.43, 1.367, 1.308], "(0/-2)_between_different_centres_above_the_valence_band_eV": [2.813, 2.794, 2.775]}, "biaxial_strain_on_(0 0 1)": {"strain_%": [-2.0, -1.0, 0.0, 1.0, 2.0], "stress_GPa": [-13.7, -6.58, 0.0, 6.06, 11.62], "volume_change_per_unit_strain": 1.8, "band_gap_eV": [2.986, 3.073, 3.146, 3.145, 3.042], "rise_of_the_valence_top_beyond_its_mean_slope_meV": [13, 3, 0, 64, 161], "charge_+2": {"change_in_formation_energy_meV": [796, 397, 0, -277, -507], "the_same_at_the_conduction_band_meV": [475, 250, 0, -280, -715], "mean_distance_from_O_to_its_3_nearest_Si_Å": [1.707, 1.713, 1.718, 1.725, 1.732], "mean_distance_from_Si_to_its_1_nearest_O_Å": [1.724, 1.716, 1.708, 1.703, 1.7]}, "charge_0": {"change_in_formation_energy_meV": [1279, 640, 0, -650, -1293], "mean_distance_from_O_to_its_2_nearest_Si_Å": [1.598, 1.597, 1.597, 1.602, 1.606], "mean_distance_from_Si_to_its_1_nearest_O_Å": [1.598, 1.597, 1.598, 1.602, 1.606]}, "charge_-2": {"change_in_formation_energy_meV": [978, 502, 0, -644, -1360], "mean_distance_from_O_to_its_3_nearest_Si_Å": [1.778, 1.777, 1.776, 1.775, 1.774], "mean_distance_from_Si_to_its_4_nearest_Si_Å": [2.136, 2.144, 2.153, 2.161, 2.171]}, "(+2/0)_between_different_centres_above_the_valence_band_eV": [1.609, 1.489, 1.367, 1.181, 0.974], "(0/-2)_between_different_centres_above_the_valence_band_eV": [2.643, 2.725, 2.794, 2.797, 2.76]}, "uniaxial_stress_along_[1 0 0]_unless_another_is_named": {"strain_%": [-1.0, 0.0, 1.0], "stress_GPa": [-5.12, 0.0, 4.87], "volume_change_per_unit_strain": 0.71, "band_gap_eV": [3.04, 3.146, 3.069], "rise_of_the_valence_top_beyond_its_mean_slope_meV": [55, 0, 50], "charge_+2": {"direction": ["[1 1 0]", null, "[0 1 0]"], "change_in_formation_energy_meV": [59, 0, -176], "the_same_at_the_conduction_band_meV": [-153, 0, -330], "mean_distance_from_O_to_its_3_nearest_Si_Å": [1.711, 1.718, 1.719], "mean_distance_from_Si_to_its_1_nearest_O_Å": [1.703, 1.708, 1.706]}, "charge_0": {"direction": ["[1 1 0]", null, "[0 1 0]"], "change_in_formation_energy_meV": [171, 0, -318], "mean_distance_from_O_to_its_2_nearest_Si_Å": [1.596, 1.597, 1.6], "mean_distance_from_Si_to_its_1_nearest_O_Å": [1.596, 1.598, 1.601]}, "charge_-2": {"direction": ["[1 1 0]", null, "[1 0 0]"], "change_in_formation_energy_meV": [87, 0, -308], "mean_distance_from_O_to_its_3_nearest_Si_Å": [1.778, 1.776, 1.779], "mean_distance_from_Si_to_its_4_nearest_Si_Å": [2.149, 2.153, 2.156]}, "(+2/0)_between_different_centres_above_the_valence_band_eV": [1.423, 1.367, 1.296], "(0/-2)_between_different_centres_above_the_valence_band_eV": [2.752, 2.794, 2.799]}}, "run_times": ["HSE06 relaxation and search for lower states of the perfect supercell, in the DFT code (160 atoms): 21 s on one H100.", "HSE06 relaxation and search for lower states, in the DFT code, 3 runs (161 atoms): 24 s each on one H100.", "HSE06 relaxations and searches for lower states under strain of the perfect supercell, in the DFT code, 5 runs (160 atoms): 33 to 60 s each on one H200.", "HSE06 relaxations and searches for lower states under strain, in the DFT code, 3 runs (161 atoms): 133 to 138 s each on one H100.", "DD-r²SCAN relaxation and search for lower states of the perfect supercell, in the DFT code (160 atoms): 26 s on one H100.", "DD-r²SCAN relaxation and search for lower states, in the DFT code, 3 runs (161 atoms): 30 to 34 s each on one H100.", "r²SCAN relaxation and search for lower states of the perfect supercell, in the DFT code (160 atoms): 89 s on 8 vCPUs (AMD EPYC).", "r²SCAN relaxation and search for lower states, in the DFT code, 3 runs (161 atoms): 120 to 387 s each on 8 vCPUs (AMD EPYC 9755, Intel Xeon)."]}